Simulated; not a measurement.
{"material": "P6₃/m Ba₄Ta₂O₉(0001) on R-3m Ca₂Pt₃O₈(0001)", "family": "junctions of semiconductors and insulators", "design": {"substrate": "Ca2Pt3O8", "film": "Ba4Ta2O9", "fit": 1}, "method": "One abrupt interface between two stoichiometric slabs in vacuum, at 0 K, with the film strained to the substrate. Indices are on the axes of each space group's standard setting. Each crystal was relaxed beforehand in r²SCAN+rVV10 in VASP. The learned potential PET-MAD ranked its faces and endings, and with D3 chose the arrangement, and but for magnetic metals and some other magnets set the film's thinning and inner displacements and each slab's far face, which DFT holds as they are. r²SCAN+rVV10 in our DFT code (PAW, 480 eV, dipole correction) relaxed up to 6 Å on each side of the interface, and the same atoms of each slab alone, for up to three pairs of endings. The values are those of the pair with the highest work of separation less the cost of its two cuts, which is the potential's less what the bare slabs gain in DFT. Band edges are those of the unstrained bulk crystals in HSE06, plus any spin–orbit shift from r²SCAN in VASP, lined up by the atoms' potentials in each slab's middle, and followed to the interface along any field there.", "check_against_measurements": {"summary": "The valence offsets were compared with published measurements on 103 pairs, whatever face was measured, and the conduction offsets on 40, many of them derived from measured gaps. They were 0.91 and 0.93 eV off (root mean square). Half of the valence offsets were within 0.38 eV, but 19 missed by over 1 eV, and the worst by 3.9 eV. Sorted afterwards, those with a face that is said to be made neutral by a partly filled plane, or with a warning of a field, did no better than predicting no change, and those with a gap of over 6 eV were about 1.2 eV off. The work and the dipole are unchecked. About a fifth of the library was added after this comparison: most of its magnets, ordered alloys and semimetals, every crystal of over 24 atoms, and those with Pr, Nd or a noble gas.", "properties": {"valence offset": {"bar": "missed, with a mean error in a change of 0.92 eV, against a bar of 0.35 and 1.76 for predicting no change", "least_change_taken_as_resolved": "0.95 eV"}, "conduction offset": {"bar": "missed, with a mean error in a change of 0.70 eV, against a bar of 0.35 and 1.42 for predicting no change", "least_change_taken_as_resolved": "0.95 eV"}}}, "known_limit": "Our DFT code often warns that a k-mesh, which is shifted off Γ, lacks the crystal's symmetry. For 107 bulk crystals with that warning, the HSE06 gaps were within 0.1 eV of VASP's. Its effect on the slabs is untested.", "warnings": ["Only those faces of Ba₄Ta₂O₉ that have small cells were tried, so it may have one of lower energy.", "Nothing tests how far the two crystals would react in time, or whether this interface could be grown. Other faces, endings or oxygen contents can give very different values."], "caution": "Some of these results are doubtful; see the notes after them.", "substrate": {"formula": "Ca2Pt3O8", "space_group": "R-3m", "lattice_lengths_A": [6.228, 6.228, 15.309], "face": "(0001)", "cells_in_the_ending": 1, "outer_planes_before_relaxing": "Ca, O₄ at 1.2 Å, Pt₃ at 2.2 Å", "on_the_relaxed_bare_face": "each element's outermost atom lies at a depth of 0.0 Å for Ca, 0.8 Å for O and 1.8 Å for Pt", "hse06_gap_eV": 2.96, "r2scan_rvv10_gap_without_spin_orbit_coupling_eV": 1.42, "spin_orbit_coupling_included": true, "bare_ionisation_energy_eV": 5.61, "bare_electron_affinity_eV": 2.65}, "film": {"formula": "Ba4Ta2O9", "space_group": "P6_3/m", "lattice_lengths_A": [6.069, 6.069, 16.417], "face": "(0001)", "cells_in_the_ending": 2, "outer_planes_before_relaxing": "Ba, O₆ at 1.8 Å, Ba₂ at 2.2 Å, Ta₂ at 2.6 Å", "on_the_relaxed_bare_face": "each element's outermost atom lies at a depth of 0.0 Å for Ba, 1.3 Å for O and 2.2 Å for Ta", "note": "The lattice lengths are the unstrained crystal's, and the bare levels the strained film's.", "hse06_gap_eV": 5.6, "r2scan_rvv10_gap_without_spin_orbit_coupling_eV": 4.56, "spin_orbit_coupling_included": true, "bare_ionisation_energy_eV": 4.54, "bare_electron_affinity_eV": -1.06}, "fit": "2 cells of Ba₄Ta₂O₉(0001) on 2 of Ca₂Pt₃O₈(0001), with [11-20] along [1-210], in 67.2 Å² and 220 atoms; the film is strained by +2.6% and +2.6% in the plane and −2.8% along its normal", "values": {"valence_offset_eV": -1.1, "conduction_offset_eV": 1.53, "work_of_separation_J_per_m2": 1.19, "shortest_distance_across_A": 2.31, "interface_dipole_eV": -2.18, "alignment": "straddling (type I), with the lower conduction edge in Ca₂Pt₃O₈ and the higher valence edge in Ca₂Pt₃O₈"}, "standard_errors": {}, "definitions": {"valence_offset_eV": "The film's valence edge less the substrate's.", "conduction_offset_eV": "The film's conduction edge less the substrate's.", "work_of_separation_J_per_m2": "The energy to part the interface into two relaxed slabs, with the film still strained.", "shortest_distance_across_A": "The shortest distance between an atom of the substrate and one of the film.", "interface_dipole_eV": "How far joining raises the film's levels against the substrate's, from where a common vacuum level puts them."}, "search": ["the learned potential PET-MAD, with D3's dispersion, relaxed 32 placings, and has a work of separation of 1.28 J/m² for this one", "Ca₂Pt₃O₈ ends, before relaxing and in one cell of its face, in Ca, O₄ at 1.2 Å, Pt₃ at 2.2 Å", "Ba₄Ta₂O₉(0001) is made neutral by a partly filled outer plane, and ends, before relaxing and in 2 cells of its face, in Ba, O₆ at 1.8 Å, Ba₂ at 2.2 Å, Ta₂ at 2.6 Å"], "other_endings": [], "bonding": "shortest distance across 2.31 Å (O–Ca, the film's atom first); contacts within 1.17 times their covalent radii and 0.7 Å of both atoms' shortest: O–Ca 6.0 per nm² at 2.31–2.49 Å, Ba–O 6.0 per nm² at 2.64–3.00 Å", "structure": {"cell_A": [[6.228, 0.0, 0.0], [0.0, 10.786, 0.0], [0.0, 0.0, 61.44]], "symbols": "Ca O O O O Pt Pt Pt O O O O Ca Ca O O O O Pt Pt Pt O O O O Ca Ca O O O O Pt Pt Pt O O O O Ca Ca O O O O Pt Pt Pt O O O O Ca Ca O O O O Pt Pt Pt O O O O Ca Ca O O O O Pt Pt Pt O O O O Ca Ca O O O O Pt Pt Pt O O O O Ca Ca O O O O Pt Pt Pt O O O O Ca Ca O O O O Pt Pt Pt O O O O Ca Ca O O O O Pt Pt Pt O O O O Ca Ba O O O O O O Ba Ba Ta Ta Ba O O O Ba O O O Ta Ta Ba Ba O O O O O O Ba Ba O O O O O O Ba Ba Ta Ta Ba O O O Ba O O O Ta Ta Ba Ba O O O O O O Ba Ba O O O O O O Ba Ba Ta Ta Ba O O O Ba O O O Ta Ta Ba Ba O O O O O O Ba", "substrate_atoms": 130, "positions_from_the_learned_potential_A": [[6.22, 0.0, 6.51], [1.75, 1.01, 7.15], [4.47, 1.02, 7.15], [3.11, 3.38, 7.15], [0.0, 3.6, 7.23], [1.56, 2.7, 8.22], [3.11, 0.01, 8.22], [4.66, 2.7, 8.22], [3.11, 1.8, 9.21], [1.4, 4.41, 9.29], [4.82, 4.41, 9.3], [6.23, 1.98, 9.29], [0.0, 0.0, 10.48], [6.23, 3.6, 11.08], [1.72, 4.59, 12.23], [4.51, 4.59, 12.23], [0.0, 1.61, 12.23], [3.11, 1.8, 12.36], [4.67, 0.9, 13.32], [3.11, 3.6, 13.32], [1.56, 0.9, 13.32], [0.0, 0.0, 14.29], [4.51, 2.6, 14.41], [1.72, 2.6, 14.41], [3.11, 0.19, 14.41], [0.0, 3.6, 15.55], [3.11, 1.8, 16.2], [4.83, 2.79, 17.33], [1.39, 2.79, 17.33], [0.0, 5.21, 17.33], [3.11, 5.39, 17.46], [4.67, 4.49, 18.42], [0.0, 1.8, 18.42], [1.56, 4.49, 18.42], [0.0, 3.6, 19.39], [1.39, 0.8, 19.52], [4.83, 0.8, 19.52], [3.11, 3.78, 19.52], [3.11, 1.8, 20.65], [0.0, 0.0, 21.3], [1.72, 0.99, 22.44], [4.51, 0.99, 22.44], [3.11, 3.41, 22.44], [6.23, 3.6, 22.56], [1.56, 2.7, 23.53], [3.11, 0.0, 23.53], [4.67, 2.7, 23.53], [3.11, 1.8, 24.49], [1.39, 4.4, 24.62], [4.83, 4.4, 24.62], [6.23, 1.99, 24.62], [0.0, 0.01, 25.77], [6.23, 3.58, 26.39], [1.73, 4.57, 27.49], [4.5, 4.57, 27.5], [6.22, 1.61, 27.56], [3.1, 1.77, 27.64], [4.65, 0.9, 28.65], [3.1, 3.57, 28.58], [1.56, 0.9, 28.66], [6.21, 10.77, 29.65], [4.44, 2.61, 29.69], [1.74, 2.64, 29.68], [3.12, 0.2, 29.71], [6.18, 3.36, 30.66], [3.11, 5.4, 6.51], [4.86, 6.4, 7.15], [1.36, 6.41, 7.15], [0.0, 8.77, 7.15], [3.11, 8.99, 7.23], [4.68, 8.09, 8.22], [6.23, 5.4, 8.22], [1.55, 8.09, 8.22], [6.22, 7.2, 9.21], [4.52, 9.8, 9.29], [1.71, 9.8, 9.3], [3.11, 7.37, 9.29], [3.11, 5.4, 10.48], [3.11, 8.99, 11.08], [4.83, 9.98, 12.23], [1.39, 9.98, 12.23], [3.11, 7.0, 12.23], [6.23, 7.19, 12.36], [1.56, 6.29, 13.32], [0.0, 8.99, 13.32], [4.67, 6.29, 13.32], [3.11, 5.39, 14.29], [1.39, 8.0, 14.41], [4.83, 8.0, 14.41], [6.23, 5.58, 14.41], [3.11, 8.99, 15.55], [0.0, 7.19, 16.2], [1.72, 8.18, 17.33], [4.51, 8.18, 17.33], [3.11, 10.6, 17.33], [6.23, 10.79, 17.46], [1.56, 9.89, 18.42], [3.11, 7.19, 18.42], [4.67, 9.89, 18.42], [3.11, 8.99, 19.39], [4.51, 6.2, 19.52], [1.72, 6.2, 19.52], [6.23, 9.18, 19.52], [0.0, 7.19, 20.65], [3.11, 5.39, 21.3], [4.83, 6.39, 22.44], [1.39, 6.39, 22.44], [0.0, 8.8, 22.44], [3.11, 8.99, 22.56], [4.67, 8.09, 23.53], [0.0, 5.39, 23.53], [1.56, 8.09, 23.53], [0.0, 7.19, 24.49], [4.51, 9.79, 24.62], [1.72, 9.79, 24.62], [3.11, 7.38, 24.62], [3.12, 5.39, 25.73], [3.11, 9.0, 26.39], [4.83, 9.99, 27.55], [1.39, 9.99, 27.57], [3.11, 7.0, 27.54], [6.22, 7.17, 27.63], [1.54, 6.26, 28.59], [6.21, 8.98, 28.62], [4.67, 6.26, 28.6], [3.1, 5.36, 29.6], [1.38, 7.95, 29.66], [4.79, 7.98, 29.65], [0.0, 5.45, 29.63], [3.05, 9.06, 30.66], [2.99, 1.48, 54.93], [1.6, 2.9, 53.58], [5.03, 1.91, 53.67], [5.55, 4.8, 53.52], [4.58, 8.23, 53.49], [1.72, 7.52, 53.48], [2.51, 10.38, 53.55], [6.08, 10.29, 53.03], [2.98, 5.22, 53.15], [6.1, 3.23, 52.72], [2.95, 8.67, 52.71], [2.95, 1.43, 51.1], [4.61, 3.62, 51.25], [0.23, 1.7, 51.22], [0.98, 4.29, 51.24], [6.08, 6.84, 51.47], [1.47, 9.15, 51.19], [3.29, 7.14, 51.24], [4.1, 9.74, 51.19], [6.08, 3.23, 49.73], [2.96, 8.62, 49.73], [6.08, 10.42, 49.29], [2.96, 5.03, 49.29], [5.59, 4.85, 48.88], [1.52, 2.82, 48.91], [4.88, 2.01, 48.9], [2.48, 10.24, 48.88], [4.63, 8.22, 48.91], [1.77, 7.4, 48.9], [2.96, 1.43, 47.22], [6.07, 6.83, 47.22], [0.32, 8.81, 45.57], [4.4, 0.04, 45.54], [1.03, 0.86, 45.55], [3.44, 3.42, 45.57], [1.29, 5.43, 45.54], [4.14, 6.25, 45.55], [6.07, 3.23, 45.16], [2.95, 8.63, 45.16], [6.07, 10.43, 44.72], [2.95, 5.03, 44.72], [2.95, 1.43, 43.23], [1.33, 9.96, 43.24], [5.72, 1.16, 43.23], [4.94, 9.36, 43.24], [6.07, 6.83, 43.23], [4.45, 4.57, 43.24], [2.61, 6.55, 43.23], [1.82, 3.97, 43.24], [6.07, 10.42, 41.75], [2.96, 5.03, 41.75], [6.07, 3.23, 41.31], [2.95, 8.63, 41.31], [4.41, 0.04, 40.92], [1.03, 0.86, 40.92], [0.33, 8.8, 40.9], [1.29, 5.43, 40.92], [4.15, 6.25, 40.92], [3.44, 3.41, 40.9], [2.96, 1.43, 39.24], [6.07, 6.83, 39.24], [1.52, 2.82, 37.56], [4.88, 2.01, 37.56], [5.6, 4.85, 37.59], [4.63, 8.21, 37.56], [1.77, 7.4, 37.56], [2.48, 10.24, 37.59], [6.08, 10.42, 37.17], [2.96, 5.03, 37.17], [6.06, 3.21, 36.74], [2.98, 8.63, 36.7], [2.9, 1.51, 35.25], [4.55, 3.7, 35.35], [0.1, 1.63, 35.28], [0.88, 4.17, 35.19], [6.06, 6.65, 35.44], [1.39, 8.83, 35.2], [3.45, 7.11, 35.35], [3.87, 9.71, 35.15], [5.89, 3.19, 33.82], [2.76, 8.24, 33.76], [5.86, 10.59, 33.24], [2.95, 4.17, 32.22], [5.54, 4.66, 32.63], [1.03, 2.47, 32.73], [4.47, 2.12, 33.14], [1.66, 9.22, 32.51], [4.29, 8.52, 32.65], [2.11, 6.6, 33.1], [6.21, 7.08, 31.7]], "relaxed_positions_A": [[6.22, 0.0, 6.51], [1.75, 1.01, 7.15], [4.47, 1.02, 7.15], [3.11, 3.38, 7.15], [0.0, 3.6, 7.23], [1.56, 2.7, 8.22], [3.11, 0.01, 8.22], [4.66, 2.7, 8.22], [3.11, 1.8, 9.21], [1.4, 4.41, 9.29], [4.82, 4.41, 9.3], [6.23, 1.98, 9.29], [0.0, 0.0, 10.48], [6.23, 3.6, 11.08], [1.72, 4.59, 12.23], [4.51, 4.59, 12.23], [0.0, 1.61, 12.23], [3.11, 1.8, 12.36], [4.67, 0.9, 13.32], [3.11, 3.6, 13.32], [1.56, 0.9, 13.32], [0.0, 0.0, 14.29], [4.51, 2.6, 14.41], [1.72, 2.6, 14.41], [3.11, 0.19, 14.41], [0.0, 3.6, 15.55], [3.11, 1.8, 16.2], [4.83, 2.79, 17.33], [1.39, 2.79, 17.33], [0.0, 5.21, 17.33], [3.11, 5.39, 17.46], [4.67, 4.49, 18.42], [0.0, 1.8, 18.42], [1.56, 4.49, 18.42], [0.0, 3.6, 19.39], [1.39, 0.8, 19.52], [4.83, 0.8, 19.52], [3.11, 3.78, 19.52], [3.11, 1.8, 20.65], [0.0, 0.0, 21.3], [1.72, 0.99, 22.44], [4.51, 0.99, 22.44], [3.11, 3.41, 22.44], [6.23, 3.6, 22.56], [1.56, 2.7, 23.53], [3.11, 0.0, 23.53], [4.67, 2.7, 23.53], [3.11, 1.8, 24.49], [1.39, 4.4, 24.62], [4.83, 4.4, 24.62], [6.23, 1.99, 24.62], [0.0, 0.01, 25.76], [6.23, 3.58, 26.4], [1.72, 4.58, 27.49], [4.51, 4.57, 27.51], [6.22, 1.61, 27.55], [3.1, 1.77, 27.65], [4.65, 0.89, 28.63], [3.1, 3.57, 28.58], [1.55, 0.9, 28.64], [6.21, 10.77, 29.6], [4.45, 2.6, 29.68], [1.73, 2.64, 29.66], [3.11, 0.18, 29.67], [6.18, 3.38, 30.66], [3.11, 5.4, 6.51], [4.86, 6.4, 7.15], [1.36, 6.41, 7.15], [0.0, 8.77, 7.15], [3.11, 8.99, 7.23], [4.68, 8.09, 8.22], [6.23, 5.4, 8.22], [1.55, 8.09, 8.22], [6.22, 7.2, 9.21], [4.52, 9.8, 9.29], [1.71, 9.8, 9.3], [3.11, 7.37, 9.29], [3.11, 5.4, 10.48], [3.11, 8.99, 11.08], [4.83, 9.98, 12.23], [1.39, 9.98, 12.23], [3.11, 7.0, 12.23], [6.23, 7.19, 12.36], [1.56, 6.29, 13.32], [0.0, 8.99, 13.32], [4.67, 6.29, 13.32], [3.11, 5.39, 14.29], [1.39, 8.0, 14.41], [4.83, 8.0, 14.41], [6.23, 5.58, 14.41], [3.11, 8.99, 15.55], [0.0, 7.19, 16.2], [1.72, 8.18, 17.33], [4.51, 8.18, 17.33], [3.11, 10.6, 17.33], [6.23, 10.79, 17.46], [1.56, 9.89, 18.42], [3.11, 7.19, 18.42], [4.67, 9.89, 18.42], [3.11, 8.99, 19.39], [4.51, 6.2, 19.52], [1.72, 6.2, 19.52], [6.23, 9.18, 19.52], [0.0, 7.19, 20.65], [3.11, 5.39, 21.3], [4.83, 6.39, 22.44], [1.39, 6.39, 22.44], [0.0, 8.8, 22.44], [3.11, 8.99, 22.56], [4.67, 8.09, 23.53], [0.0, 5.39, 23.53], [1.56, 8.09, 23.53], [0.0, 7.19, 24.49], [4.51, 9.79, 24.62], [1.72, 9.79, 24.62], [3.11, 7.38, 24.62], [3.12, 5.39, 25.73], [3.11, 8.99, 26.4], [4.83, 9.98, 27.54], [1.39, 9.98, 27.55], [3.11, 7.0, 27.54], [6.22, 7.16, 27.65], [1.55, 6.26, 28.59], [6.22, 8.97, 28.61], [4.67, 6.26, 28.6], [3.1, 5.36, 29.58], [1.39, 7.96, 29.66], [4.79, 7.98, 29.65], [0.01, 5.46, 29.64], [3.06, 9.06, 30.68], [2.99, 1.5, 54.93], [1.6, 2.91, 53.58], [5.03, 1.92, 53.67], [5.55, 4.81, 53.52], [4.58, 8.24, 53.49], [1.72, 7.53, 53.48], [2.52, 10.4, 53.56], [6.08, 10.3, 53.03], [2.98, 5.23, 53.15], [6.1, 3.24, 52.72], [2.95, 8.69, 52.71], [2.95, 1.44, 51.1], [4.61, 3.63, 51.25], [0.23, 1.71, 51.22], [0.98, 4.3, 51.25], [6.08, 6.85, 51.47], [1.47, 9.16, 51.19], [3.29, 7.15, 51.24], [4.1, 9.75, 51.19], [6.08, 3.24, 49.74], [2.96, 8.63, 49.74], [6.08, 10.44, 49.29], [2.96, 5.04, 49.29], [5.6, 4.86, 48.88], [1.52, 2.84, 48.91], [4.88, 2.02, 48.9], [2.48, 10.25, 48.88], [4.63, 8.23, 48.91], [1.77, 7.42, 48.9], [2.96, 1.45, 47.22], [6.07, 6.84, 47.22], [0.32, 8.82, 45.57], [4.4, 0.05, 45.54], [1.03, 0.87, 45.55], [3.44, 3.43, 45.57], [1.29, 5.45, 45.54], [4.14, 6.27, 45.55], [6.07, 3.25, 45.16], [2.95, 8.64, 45.16], [6.07, 10.44, 44.72], [2.95, 5.05, 44.72], [2.95, 1.45, 43.23], [1.33, 9.98, 43.24], [5.72, 1.17, 43.23], [4.94, 9.37, 43.24], [6.07, 6.84, 43.23], [4.45, 4.58, 43.24], [2.61, 6.57, 43.23], [1.82, 3.98, 43.24], [6.07, 10.44, 41.76], [2.96, 5.04, 41.76], [6.07, 3.25, 41.31], [2.95, 8.64, 41.31], [4.41, 0.05, 40.93], [1.03, 0.87, 40.92], [0.33, 8.81, 40.9], [1.29, 5.44, 40.93], [4.15, 6.26, 40.92], [3.44, 3.42, 40.9], [2.96, 1.45, 39.25], [6.07, 6.84, 39.25], [1.52, 2.83, 37.56], [4.88, 2.02, 37.56], [5.6, 4.86, 37.59], [4.63, 8.23, 37.56], [1.77, 7.42, 37.56], [2.48, 10.25, 37.59], [6.08, 10.43, 37.17], [2.96, 5.04, 37.17], [6.06, 3.22, 36.75], [2.98, 8.64, 36.71], [2.9, 1.51, 35.31], [4.54, 3.73, 35.35], [0.1, 1.64, 35.29], [0.88, 4.17, 35.18], [6.05, 6.67, 35.45], [1.38, 8.87, 35.2], [3.44, 7.11, 35.36], [3.86, 9.71, 35.15], [5.87, 3.19, 33.84], [2.75, 8.27, 33.78], [5.88, 10.6, 33.28], [2.92, 4.17, 32.33], [5.52, 4.66, 32.64], [0.99, 2.45, 32.73], [4.44, 2.12, 33.18], [1.66, 9.22, 32.51], [4.3, 8.54, 32.67], [2.1, 6.62, 33.13], [6.21, 7.09, 31.71]], "largest_force_eV_per_A": 0.02}, "notes_on_the_results": {"warnings": ["Ba₄Ta₂O₉'s bare levels, and so the dipole, are those of its partly filled plane, and may be far from a real surface's. So may the line-up, where the crystals hardly bond.", "The joined cell has rearranged, moving an atom of O in Ba₄Ta₂O₉ by 1.4 Å, and another search could end elsewhere.", "Alone, the slab of Ca₂Pt₃O₈ has rearranged, moving an atom of Ca by 1.4 Å. Its bare levels are that slab's, and the work is measured against it."]}, "run_times": ["structure search with the learned potential PET-MAD and D3 (220 atoms): 515 s on 16 vCPUs (Intel Xeon).", "r²SCAN+rVV10 potentials and edges of a bulk crystal in our DFT code, 2 runs (13 to 30 atoms): 8 to 9 s each on 16 vCPUs (AMD EPYC, Intel Xeon).", "HSE06 band edges of a bulk crystal in our DFT code (13 atoms): 10 s on 16 vCPUs (AMD EPYC).", "HSE06 band edges of a bulk crystal in our DFT code (30 atoms): 21 s on 60 vCPUs (AMD EPYC).", "r²SCAN+rVV10 relaxation of a slab in our DFT code, 3 runs (90 to 220 atoms): 101 to 2,602 s each on 16 vCPUs (AMD EPYC, Intel Xeon).", "r²SCAN+rVV10 single point of a slab in our DFT code, 3 runs (90 to 220 atoms): 78 to 518 s each on 16 vCPUs (AMD EPYC)."]}